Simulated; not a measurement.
{"series": "Paramagnetic pairs with B on a site of Ga in wurtzite GaN, at the charge +2", "what_changes": "its partner (a small v is a vacancy)", "about": "These values are gathered from the members' own records, and the series may have further members that aren't given here. A pair of members is compared in the methods that have both. The methods disagree on it if two put it in opposite orders, each by more than any stated margin, and it's otherwise too close to tell if one is within that margin. Signs are counted likewise. A percentage is null where the mean size is within the margin. Agreement between methods doesn't show that they're right.", "quantities": [{"quantity": "the principal hyperfine coupling of ⁶⁹Ga, for the shell and along the axis where it's largest in HSE06, in MHz", "methods_and_checks": ["These are calculated by DFT in VASP, in HSE06, a dielectric-dependent PBE0, r²SCAN and PBEsol, all at HSE06's static structure, with no spin–orbit coupling. Even in the hybrids, a small isotropic part can be off by tens of per cent or more for that reason, as each record's tests on radicals show. Each cell has one k-point. For the same spin density a coupling goes as 1/S. Against measured couplings, HSE06's median error in size was 7% for nuclei other than transition-metal guests' own, which passed our check, and 39% for those, which missed it: d³ and d⁵ ions were too small, and the d⁷ and d⁸ ions of Co, Ni and Cu too large."], "members": [{"member": "Mn_Ga, S = 1", "HSE06": 37.3, "DD-PBE0": 34.7, "r²SCAN": 38.9, "PBEsol": 36.2}, {"member": "N_i, S = 1/2", "HSE06": 117.0, "DD-PBE0": 120.0, "r²SCAN": 132.0, "PBEsol": 135.0}], "agreement": {"margin": 1.0, "all methods": {"on_each_member's_sign": {"agree": 2, "disagree": 0}, "on_each_pair's_order": {"agree": 1, "disagree": 0}}, "DD-PBE0 against HSE06": {"on_each_member's_sign": {"agree": 2, "disagree": 0}, "on_each_pair's_order": {"agree": 1, "disagree": 0}, "mean_difference": 0.2, "mean_absolute_difference_as_percent_of_the_mean_size": 3.6, "mean_absolute_difference_in_changes_between_members_as_percent_of_their_mean_size": 7.0}, "r²SCAN against HSE06": {"on_each_member's_sign": {"agree": 2, "disagree": 0}, "on_each_pair's_order": {"agree": 1, "disagree": 0}, "mean_difference": 8.3, "mean_absolute_difference_as_percent_of_the_mean_size": 10.8, "mean_absolute_difference_in_changes_between_members_as_percent_of_their_mean_size": 16.8}, "PBEsol against HSE06": {"on_each_member's_sign": {"agree": 2, "disagree": 0}, "on_each_pair's_order": {"agree": 1, "disagree": 0}, "mean_difference": 8.45, "mean_absolute_difference_as_percent_of_the_mean_size": 12.4, "mean_absolute_difference_in_changes_between_members_as_percent_of_their_mean_size": 24.0}}}, {"quantity": "the principal hyperfine coupling of ¹⁴N, for the shell and along the axis where it's largest in HSE06, in MHz", "methods_and_checks": ["These are calculated by DFT in VASP, in HSE06, a dielectric-dependent PBE0, r²SCAN and PBEsol, all at HSE06's static structure, with no spin–orbit coupling. Even in the hybrids, a small isotropic part can be off by tens of per cent or more for that reason, as each record's tests on radicals show. Each cell has one k-point. For the same spin density a coupling goes as 1/S. Against measured couplings, HSE06's median error in size was 7% for nuclei other than transition-metal guests' own, which passed our check, and 39% for those, which missed it: d³ and d⁵ ions were too small, and the d⁷ and d⁸ ions of Co, Ni and Cu too large."], "members": [{"member": "Mn_Ga, S = 1", "HSE06": -7.85, "DD-PBE0": -6.54, "r²SCAN": -5.03, "PBEsol": -4.19}, {"member": "N_i, S = 1/2", "HSE06": 105.0, "DD-PBE0": 98.0, "r²SCAN": 114.0, "PBEsol": 75.3}], "agreement": {"margin": 1.0, "all methods": {"on_each_member's_sign": {"agree": 2, "disagree": 0}, "on_each_pair's_order": {"agree": 1, "disagree": 0}}, "DD-PBE0 against HSE06": {"on_each_member's_sign": {"agree": 2, "disagree": 0}, "on_each_pair's_order": {"agree": 1, "disagree": 0}, "mean_difference": -2.85, "mean_absolute_difference_as_percent_of_the_mean_size": 7.4, "mean_absolute_difference_in_changes_between_members_as_percent_of_their_mean_size": 7.4}, "r²SCAN against HSE06": {"on_each_member's_sign": {"agree": 2, "disagree": 0}, "on_each_pair's_order": {"agree": 1, "disagree": 0}, "mean_difference": 5.91, "mean_absolute_difference_as_percent_of_the_mean_size": 10.5, "mean_absolute_difference_in_changes_between_members_as_percent_of_their_mean_size": 5.5}, "PBEsol against HSE06": {"on_each_member's_sign": {"agree": 2, "disagree": 0}, "on_each_pair's_order": {"agree": 1, "disagree": 0}, "mean_difference": -13.0, "mean_absolute_difference_as_percent_of_the_mean_size": 29.6, "mean_absolute_difference_in_changes_between_members_as_percent_of_their_mean_size": 29.6}}}]}